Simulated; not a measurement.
{"material": "P2₁/m ZrTe₃(001) on R-3m KDyS₂(10-14)", "family": "metals on semiconductors and insulators", "design": {"substrate": "KDyS2", "film": "ZrTe3", "fit": 1}, "method": "One abrupt interface between two stoichiometric slabs in vacuum, at 0 K, with the film strained to the substrate. Indices are on the axes of each space group's standard setting. Each crystal was relaxed beforehand in r²SCAN+rVV10 in VASP. The learned potential PET-MAD ranked its faces and endings, and with D3 chose the arrangement, and but for magnetic metals and some other magnets set the film's thinning and inner displacements and each slab's far face, which DFT holds as they are. r²SCAN+rVV10 in our DFT code (PAW, 480 eV, dipole correction) relaxed up to 6 Å on each side of the interface, and the same atoms of each slab alone, for up to three pairs of endings. The values are those of the pair with the highest work of separation less the cost of its two cuts, which is the potential's less what the bare slabs gain in DFT. Band edges are those of the unstrained bulk crystals in HSE06, plus any spin–orbit shift from r²SCAN in VASP, lined up by the atoms' potentials in each slab's middle, and followed to the interface along any field there.", "check_against_measurements": {"summary": "The barriers were compared with published measurements on 249 pairs, whatever face was measured and with a pair's two barriers related by its measured gap, and were 0.45 eV off for electrons and 0.53 for holes (root mean square), with the largest misses on wide gaps. Their differences between two substrates under one metal beat predicting none, though for electrons only narrowly without the gaps of over 5 eV, but those between two metals on one substrate didn't: they were 0.44 eV off against 0.38, though 70% of those measured at 0.2 eV or more had the right sign. The works were compared with those of 62 pairs, mostly from liquid drops on ceramics or glass and then raised by 28% (the median by which the solid metals' calculated surface energies exceed their liquids' measured surface tensions), and were 0.76 J/m² too high on average, most of all on nitrides, SiC and diamond, and their differences were worse than predicting none (1.04 against 0.54 J/m²). The dipole is unchecked. Where two metals' barriers were calculated to differ by 0.65 eV or more, the measured difference was typically a third of that, so a ranking of metals is the calculation's, and may not hold in real contacts. The 25 electron barriers that were calculated at 0.6 eV or less, with 1.5 eV or more for holes, were 0.5 eV too low on average. About a fifth of the library was added after this comparison: most of its magnets, ordered alloys and semimetals, every crystal of over 24 atoms, and those with Pr, Nd or a noble gas. Eleven electron barriers with those metals, seven of them Cr's, were then 0.77 eV off, or 0.43 without Cr on BN, which was 2.2 eV too low. Three more were stopped unfinished.", "properties": {"electron barrier": {"bar": "missed, with an error in a change of substrate of 0.63 eV, against a bar of 0.40 and 1.31 for predicting no change", "least_change_taken_as_resolved": "0.65 eV"}, "hole barrier": {"bar": "missed, with an error in a change of substrate of 0.80 eV, against a bar of 0.40 and 1.71 for predicting no change", "least_change_taken_as_resolved": "0.8 eV"}}, "failed": {"a barrier's change between two metals on one substrate": "an error of 0.44 eV, against a bar of 0.40 and 0.38 for predicting no change", "work of separation": "an error in a change of 1.04 J/m², against a bar of 0.45 and 0.54 for predicting no change"}}, "known_limit": "Against measurements of liquid metals on crystals with a gap, this method's works of separation did worse than predicting no change. They are those of ideal, clean faces, and can be many times the measured ones, above all on diamond, SiC and nitrides. Where our DFT code holds a lanthanide's 4f shell in the core, it uses pslibrary's PAW files with an added f projector. That projector was set by agreement with VASP, so a repeat in VASP isn't wholly independent.", "warnings": ["The 4f electrons of Dy are held in the core, as for a trivalent atom, by pslibrary's PAW files with an added f projector that was set by agreement with VASP.", "Nothing tests how far the two crystals would react in time, or whether this interface could be grown. Other faces, endings or oxygen contents can give very different values."], "substrate": {"formula": "KDyS2", "space_group": "R-3m", "lattice_lengths_A": [4.018, 4.018, 21.822], "face": "(10-14)", "cells_in_the_ending": 1, "outer_planes_before_relaxing": "KDyS, S at 0.4 Å, KDyS at 3.1 Å", "on_the_relaxed_bare_face": "each element's outermost atom lies at a depth of 0.0 Å for K, 0.0 Å for S and 0.4 Å for Dy", "hse06_gap_eV": 3.16, "r2scan_rvv10_gap_without_spin_orbit_coupling_eV": 2.63, "spin_orbit_coupling_included": true, "bare_ionisation_energy_eV": 5.37, "bare_electron_affinity_eV": 2.21}, "film": {"formula": "ZrTe3", "space_group": "P2_1/m", "lattice_lengths_A": [5.916, 3.972, 10.22], "face": "(001)", "cells_in_the_ending": 1, "outer_planes_before_relaxing": "Te₂, Zr at 1.7 Å, Te at 2.9 Å", "on_the_relaxed_bare_face": "each element's outermost atom lies at a depth of 0.0 Å for Te and 1.8 Å for Zr", "note": "The lattice lengths are the unstrained crystal's, and the bare levels the strained film's.", "bare_work_function_eV": 4.87}, "fit": "3 cells of ZrTe₃(001) on 2 of KDyS₂(10-14), with [010] along [1-210], in 69.3 Å² and 104 atoms; the film is strained by +1.2% and −2.8% in the plane and +0.3% along its normal", "values": {"electron_barrier_eV": 2.59, "hole_barrier_eV": 0.57, "work_of_separation_J_per_m2": 0.38, "shortest_distance_across_A": 3.44, "interface_dipole_eV": 0.07}, "standard_errors": {}, "definitions": {"electron_barrier_eV": "The substrate's conduction edge less the Fermi level.", "hole_barrier_eV": "The Fermi level less the substrate's valence edge.", "work_of_separation_J_per_m2": "The energy to part the interface into two relaxed slabs, with the film still strained.", "shortest_distance_across_A": "The shortest distance between an atom of the substrate and one of the film.", "interface_dipole_eV": "How far joining raises the film's levels against the substrate's, from where a common vacuum level puts them."}, "search": ["the learned potential PET-MAD, with D3's dispersion, relaxed 32 placings, and has a work of separation of 0.47 J/m² for this one", "KDyS₂ ends, before relaxing and in one cell of its face, in KDyS, S at 0.4 Å, KDyS at 3.1 Å", "ZrTe₃ ends, before relaxing and in one cell of its face, in Te₂, Zr at 1.7 Å, Te at 2.9 Å", "the potential has no spin, and was given Y in place of Dy"], "other_endings": [], "bonding": "shortest distance across 3.44 Å (Te–Dy, the film's atom first); contacts within 1.17 times their covalent radii and 0.7 Å of both atoms' shortest: Te–Dy 2.9 per nm² at 3.44 Å, Te–K 5.8 per nm² at 3.60–3.73 Å", "structure": {"cell_A": [[4.018, 0.0, 0.0], [0.0, 17.256, 0.0], [0.0, 0.0, 51.2]], "symbols": "S K Dy S S K Dy S S K Dy S S K Dy S S K Dy S S K Dy S S K Dy S S K Dy S S K Dy S S K Dy S S K Dy S S K Dy S S K Dy S S K Dy S Te Te Zr Te Te Zr Te Te Te Te Zr Te Te Zr Te Te Te Te Zr Te Te Zr Te Te Te Te Zr Te Te Zr Te Te Te Te Zr Te Te Zr Te Te Te Te Zr Te Te Zr Te Te", "substrate_atoms": 56, "positions_from_the_learned_potential_A": [[2.01, 8.45, 6.57], [0.01, 5.97, 6.58], [4.02, 1.56, 6.96], [2.01, 3.48, 6.92], [0.0, 1.69, 9.6], [2.01, 7.85, 9.67], [2.01, 3.6, 9.67], [4.02, 5.45, 9.85], [2.01, 3.58, 12.45], [0.0, 1.14, 12.63], [0.0, 5.46, 12.63], [2.01, 7.33, 12.81], [0.0, 5.45, 15.38], [2.01, 3.01, 15.57], [2.01, 7.33, 15.57], [0.0, 0.57, 15.75], [2.01, 7.33, 18.32], [0.0, 4.88, 18.5], [0.0, 0.57, 18.5], [2.01, 2.44, 18.68], [0.0, 0.55, 21.25], [2.01, 6.76, 21.45], [2.01, 2.43, 21.49], [4.02, 4.31, 21.55], [2.01, 2.51, 24.19], [4.02, 0.03, 24.51], [4.02, 4.43, 24.27], [2.01, 6.19, 24.46], [2.01, 17.08, 6.57], [0.01, 14.6, 6.58], [4.02, 10.19, 6.96], [2.01, 12.11, 6.92], [0.0, 10.31, 9.6], [2.01, 16.48, 9.67], [2.01, 12.23, 9.67], [4.02, 14.08, 9.85], [2.01, 12.21, 12.45], [0.0, 9.77, 12.63], [-0.0, 14.08, 12.63], [2.01, 15.96, 12.81], [-0.0, 14.08, 15.38], [2.01, 11.64, 15.57], [2.01, 15.96, 15.57], [-0.0, 9.2, 15.75], [2.01, 15.95, 18.32], [-0.0, 13.51, 18.5], [-0.0, 9.2, 18.5], [2.01, 11.07, 18.68], [4.02, 9.18, 21.24], [2.01, 15.39, 21.47], [2.01, 11.06, 21.48], [4.02, 12.94, 21.55], [2.01, 11.12, 24.18], [0.0, 8.66, 24.5], [4.02, 13.03, 24.28], [2.01, 14.79, 24.51], [2.0, 11.32, 44.63], [2.0, 8.52, 44.6], [4.01, 9.94, 42.95], [4.01, 7.06, 41.76], [2.0, 9.94, 40.74], [2.0, 7.06, 39.56], [4.01, 8.47, 37.92], [4.0, 11.46, 37.82], [1.99, 9.97, 34.52], [2.0, 7.18, 34.46], [4.01, 8.6, 32.8], [4.0, 11.48, 31.59], [2.0, 8.61, 30.61], [2.0, 11.49, 29.39], [4.01, 7.14, 27.83], [4.01, 10.06, 27.79], [2.0, 5.57, 44.63], [2.0, 2.77, 44.6], [4.01, 4.18, 42.95], [4.01, 1.3, 41.76], [2.0, 4.19, 40.74], [2.0, 1.3, 39.56], [4.01, 2.72, 37.92], [4.0, 5.71, 37.82], [1.99, 4.21, 34.52], [2.0, 1.43, 34.46], [4.01, 2.85, 32.8], [4.0, 5.72, 31.6], [2.0, 2.86, 30.61], [2.0, 5.71, 29.4], [4.01, 1.4, 27.8], [4.01, 4.31, 27.65], [2.0, 17.08, 44.63], [2.0, 14.27, 44.6], [4.01, 15.69, 42.95], [4.01, 12.81, 41.76], [2.0, 15.69, 40.74], [2.0, 12.81, 39.56], [4.01, 14.23, 37.92], [4.0, 17.21, 37.82], [1.99, 15.72, 34.52], [2.0, 12.94, 34.46], [4.01, 14.35, 32.8], [4.0, 17.22, 31.64], [2.0, 14.35, 30.6], [2.0, 17.23, 29.44], [4.01, 12.9, 27.65], [4.01, 15.82, 27.81]], "relaxed_positions_A": [[2.01, 8.45, 6.57], [0.01, 5.97, 6.58], [4.02, 1.56, 6.96], [2.01, 3.48, 6.92], [0.0, 1.69, 9.6], [2.01, 7.85, 9.67], [2.01, 3.6, 9.67], [4.02, 5.45, 9.85], [2.01, 3.58, 12.45], [0.0, 1.14, 12.63], [0.0, 5.46, 12.63], [2.01, 7.33, 12.81], [0.0, 5.45, 15.38], [2.01, 3.01, 15.57], [2.01, 7.33, 15.57], [0.0, 0.57, 15.75], [2.01, 7.33, 18.32], [0.0, 4.88, 18.5], [0.0, 0.57, 18.5], [2.01, 2.44, 18.68], [-0.0, 0.57, 21.27], [2.01, 6.78, 21.42], [2.01, 2.42, 21.45], [4.02, 4.32, 21.54], [2.01, 2.53, 24.2], [4.02, 0.05, 24.43], [4.02, 4.43, 24.19], [2.01, 6.19, 24.51], [2.01, 17.08, 6.57], [0.01, 14.6, 6.58], [4.02, 10.19, 6.96], [2.01, 12.11, 6.92], [0.0, 10.31, 9.6], [2.01, 16.48, 9.67], [2.01, 12.23, 9.67], [4.02, 14.08, 9.85], [2.01, 12.21, 12.45], [0.0, 9.77, 12.63], [0.0, 14.08, 12.63], [2.01, 15.96, 12.81], [0.0, 14.08, 15.38], [2.01, 11.64, 15.57], [2.01, 15.96, 15.57], [0.0, 9.2, 15.75], [2.01, 15.95, 18.32], [0.0, 13.51, 18.5], [0.0, 9.2, 18.5], [2.01, 11.07, 18.68], [4.02, 9.2, 21.26], [2.01, 15.41, 21.44], [2.01, 11.05, 21.44], [4.02, 12.95, 21.55], [2.01, 11.14, 24.19], [-0.0, 8.67, 24.43], [4.02, 13.04, 24.2], [2.01, 14.8, 24.56], [2.0, 11.31, 44.64], [2.0, 8.51, 44.62], [4.01, 9.93, 42.97], [4.0, 7.05, 41.77], [2.0, 9.93, 40.76], [2.0, 7.05, 39.58], [4.01, 8.46, 37.93], [4.0, 11.45, 37.84], [1.99, 9.96, 34.54], [2.0, 7.17, 34.47], [4.01, 8.59, 32.82], [4.01, 11.47, 31.62], [2.0, 8.59, 30.62], [2.0, 11.48, 29.43], [4.01, 7.08, 27.81], [4.01, 10.09, 27.76], [2.0, 5.56, 44.64], [2.0, 2.76, 44.62], [4.01, 4.17, 42.97], [4.0, 1.29, 41.77], [2.0, 4.18, 40.76], [2.0, 1.3, 39.58], [4.01, 2.71, 37.93], [4.0, 5.7, 37.84], [1.99, 4.2, 34.54], [2.0, 1.42, 34.47], [4.01, 2.84, 32.82], [4.01, 5.71, 31.63], [2.0, 2.84, 30.63], [2.0, 5.69, 29.45], [4.01, 1.35, 27.78], [4.01, 4.32, 27.63], [2.0, 17.07, 44.64], [2.0, 14.26, 44.62], [4.01, 15.68, 42.97], [4.0, 12.8, 41.77], [2.0, 15.68, 40.76], [2.0, 12.8, 39.58], [4.01, 14.22, 37.93], [4.0, 17.2, 37.84], [1.99, 15.71, 34.54], [2.0, 12.93, 34.47], [4.01, 14.34, 32.82], [4.01, 17.22, 31.67], [2.0, 14.34, 30.63], [2.0, 17.22, 29.49], [4.01, 12.86, 27.64], [4.01, 15.83, 27.83]], "largest_force_eV_per_A": 0.021}, "run_times": ["structure search with the learned potential PET-MAD and D3 (104 atoms): 120 s on 16 vCPUs (AMD EPYC).", "r²SCAN+rVV10 potentials and edges of a bulk crystal in our DFT code (4 atoms): 7 s on 16 vCPUs (AMD EPYC).", "HSE06 band edges of a bulk crystal in our DFT code (4 atoms): 57 s on 16 vCPUs (AMD EPYC).", "r²SCAN+rVV10 relaxation of a slab in our DFT code, 3 runs (48 to 104 atoms): 105 to 353 s each on 16 vCPUs (AMD EPYC, Intel Xeon).", "r²SCAN+rVV10 single point of a slab in our DFT code, 3 runs (48 to 104 atoms): 82 to 306 s each on 16 vCPUs (Intel Xeon)."]}